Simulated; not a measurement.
{"subject": "Diffusion of Cl in place of N, with one N vacancy, along the (10-12) twin boundary of TaN (WC type)", "series": ["Vacancies, alone or with a guest, diffusing along the (10-12) twin boundary of TaN (WC type), in which the moving element changes", "Diffusion of Cl in place of N, with one N vacancy, along grain boundaries of TaN (WC type), in which the boundary changes"], "method": "Plane-wave PAW r²SCAN, at a cutoff of 510 eV, with no spin–orbit coupling, zero-point energy, tunnelling or entropy. The periodic cell has 176 sites and one defect, 8.3 Å from its images. Its size is fixed, as are the atoms at its second boundary, 14.3 Å away. The perfect crystal's cell has 128 sites, and meshes that are about as dense. A learned potential proposed the defect's forms and the hops between them, some of several atoms at once, within about 4.5 Å of the boundary. An optimiser of ours then relaxed on r²SCAN's forces the forms that might be lowest, and the forms and saddles of the lowest routes, aiming at 0.03 eV/Å, on 5 k-points and with a Gaussian smearing of 0.25 eV. Those runs had no spin. It passed by those of the host's hops that the potential, corrected by the case's DFT results, put about 0.3 eV or more under their route's top. For some lesser hop it found only a path that stays under the route's top, and no saddle. Hops in which atoms pass from site to site in a ring round the cell were left out. Each relaxed hop was traced from end to end, in steps that move no atom by more than about 1 Å, so a short one may have no points but its ends and its top. No frequencies were calculated. Each energy is a single point on 29 k-points, with a search for lower electronic states, extrapolated from a smearing of 0.15 eV. There the program solves a few k-points and interpolates to the rest, and the search's trials take a coarser mesh. The other methods are such single points on r²SCAN's deciding structures, on 29 k-points, scaled to their own volume of TaN: PBEsol (480 eV, lengths × 0.9954) and RPBE (480 eV, lengths × 1.0098). Lengths, charges and moments are r²SCAN's. A route is a chain of hops that carries Cl on without end, at least partly along the named direction, and its migration barrier is its highest point over that defect's lowest form. A guest and its vacancy or extra atom travel together, within about half the cell's width, so routes on which they part are left out. Of the host's atoms only N was sent from site to site, so forms and routes with antisites weren't sought, though any that turned up count. They could raise or lower the barrier. Each migration barrier counts from the lowest state in its own cell, so where the boundary binds the mover it can have a higher one than the crystal and still carry more.", "known_errors": "In random cases without a gap, a second search, twice as hard and on another potential, changed the easiest direction's value by 0.03 eV on average (2% of the mean value), and by over 0.1 eV in 4 of 32, and the other direction's by 0.02 eV on average (1% of the mean value), and by over 0.1 eV in 3 of 32. In tests, mostly of metals' grain boundaries, a new search in a cell of about twice the area changed the easiest direction's value by 0.15 eV on average (8% of the mean value), and by over 0.1 eV in 7 of 12, and the other direction's by 0.13 eV on average (6% of the mean value), and by over 0.1 eV in 3 of 11. One ordered boundary or interface at 0 K isn't a real one, which is more disordered and has many routes.", "lab_check": "Too few measurements could be compared to pass or fail our migration barriers in conducting compounds. The mean error of r²SCAN was 1.56 eV for 3 loosely measured activation energies of guests in films of TiN (205% of their size, with all of ours too high). Such measurements disagree widely, and a film may have open gaps between its grains.", "clean_boundary": {"method": "r²SCAN", "crystal": "WC type", "disorientation_deg": 82.25, "energy_J_m2": 1.331, "excess_volume_A": 0.49, "work_of_separation_J_m2": 5.27, "roomiest_hole_radius_A": 2.19, "roomiest_hole_radius_in_the_bulk_A": 1.84, "repeat_in_coincidence_cells": 1, "found_by": "A search of 13,492 trials on interatomic potentials, ranked by the learned PET-MAD, varied the grains' slide, the boundary's number of atoms and its repeat, at the crystal's composition. r²SCAN relaxed the lowest candidates, and this is the lowest of those that ended soundly, or the simplest that ties with it."}, "doubts": ["Some of these results are doubtful; see the notes after them."], "in_the_perfect_crystal": [{"defect": "Cl in place of N, with one N vacancy", "searched": {"PET-MAD": {"starts": 41, "forms": 16, "paths": 82}, "r²SCAN": {"forms": 8, "paths": 3, "further_tops_looked_at": 2}}, "forms": [{"form": "A", "Cl": {"neighbours_A": {"Ta": [2.33, 2.33, 2.34, 2.36, 2.36, 2.36]}, "next_atom_beyond_those_A": 2.95, "Voronoi_volume_A3": 12.2, "from_the_nearest_N_site_A": 0.05, "Bader_charge_e": -1.08, "moment_muB": 0.01}, "emptiest_N_site_before_it_was_emptied": {"neighbours_A": {"Ta": [2.23, 2.23, 2.23, 2.23, 2.23, 2.23]}, "next_atom_beyond_those_A": 2.88, "Voronoi_volume_A3": 10.8}, "nearest_atom_to_that_site_now_A": 2.24, "Cl_to_that_A": 2.84, "over_the_lowest_form_eV": {"r²SCAN": 0.0}}, {"form": "B", "Cl": {"neighbours_A": {"Ta": [2.33, 2.33, 2.34, 2.34, 2.35, 2.35]}, "next_atom_beyond_those_A": 2.91, "Voronoi_volume_A3": 12.3, "from_the_nearest_N_site_A": 0.05, "Bader_charge_e": -1.08, "moment_muB": 0.02}, "emptiest_N_site_before_it_was_emptied": {"neighbours_A": {"Ta": [2.23, 2.23, 2.23, 2.23, 2.23, 2.23]}, "next_atom_beyond_those_A": 2.88, "Voronoi_volume_A3": 10.8}, "nearest_atom_to_that_site_now_A": 2.23, "Cl_to_that_A": 2.89, "over_the_lowest_form_eV": {"r²SCAN": 0.29}}, {"form": "C", "Cl": {"neighbours_A": {"Ta": [2.34, 2.34, 2.34, 2.34, 2.34, 2.34], "N": [2.91, 2.91, 2.95, 2.95, 2.95, 2.95, 2.95, 2.95]}, "next_atom_beyond_those_A": 3.68, "Voronoi_volume_A3": 12.0, "from_the_nearest_N_site_A": 0.0, "Bader_charge_e": -1.06, "moment_muB": 0.0}, "emptiest_N_site_before_it_was_emptied": {"neighbours_A": {"Ta": [2.23, 2.23, 2.23, 2.23, 2.23, 2.23]}, "next_atom_beyond_those_A": 2.88, "Voronoi_volume_A3": 10.8}, "nearest_atom_to_that_site_now_A": 2.23, "Cl_to_that_A": 5.09, "over_the_lowest_form_eV": {"r²SCAN": 0.55}}, {"form": "D", "Cl": {"neighbours_A": {"Ta": [2.21, 2.21, 2.41, 2.41, 2.41, 2.42], "N": [2.27]}, "next_atom_beyond_those_A": 3.09, "Voronoi_volume_A3": 12.8, "from_the_nearest_N_site_A": 1.55, "Bader_charge_e": -1.32}, "emptiest_N_site_before_it_was_emptied": {"neighbours_A": {"Ta": [2.23, 2.23, 2.23, 2.23, 2.23, 2.23]}, "next_atom_beyond_those_A": 2.88, "Voronoi_volume_A3": 10.8}, "nearest_atom_to_that_site_now_A": 1.56, "Cl_to_that_A": 1.56, "over_the_lowest_form_eV": {"r²SCAN": 4.23}}], "main_hops": [{"hop": 1, "between_forms": ["B", "D"], "atoms_that_move_A": [["Cl", 1.52]], "Cl_at_the_top": {"neighbours_A": {"Ta": [2.21, 2.21, 2.41, 2.41, 2.41, 2.42], "N": [2.27]}, "next_atom_beyond_those_A": 3.09, "Voronoi_volume_A3": 12.8, "Bader_charge_e": -1.32}, "top": "Its higher end, as no barrier was found between the two.", "top_over_its_two_ends_eV": {"r²SCAN": [3.93, 0.0]}, "top_over_the_lowest_form_eV": {"r²SCAN": 4.23}}, {"hop": 2, "between_forms": ["B", "C"], "atoms_that_move_A": [["N", 2.93]], "N_at_the_top": {"neighbours_A": {"Ta": [2.03, 2.03, 2.31, 2.31, 2.34, 2.34], "N": [2.22]}, "next_atom_beyond_those_A": 3.1, "Voronoi_volume_A3": 11.1, "Bader_charge_e": -1.73}, "top_over_its_two_ends_eV": {"r²SCAN": [3.95, 3.69]}, "top_over_the_lowest_form_eV": {"r²SCAN": 4.24}}], "lowest_route_in_any_direction": {"hops_in_a_repeat": 6, "repeat_A": 2.94, "highest_hop": 2, "migration_barrier_eV": {"r²SCAN": 4.24, "PBEsol": 3.74, "RPBE": 3.64}}}], "at_the_boundary": [{"defect": "Cl in place of N, with one N vacancy", "searched": {"PET-MAD": {"starts": 122, "forms": 178, "paths": 737}, "r²SCAN": {"forms": 27, "paths": 11, "further_tops_looked_at": 4}}, "forms": [{"form": "A", "Cl": {"height_A": 0.51, "neighbours_A": {"Ta": [2.36, 2.48, 2.48, 2.53, 2.53], "N": [2.8, 2.8, 2.81, 2.81, 3.0, 3.0]}, "next_atom_beyond_those_A": 3.52, "Voronoi_volume_A3": 14.5, "from_the_nearest_N_site_A": 0.47, "Bader_charge_e": -0.86}, "emptiest_N_site_before_it_was_emptied": {"height_A": 1.61, "neighbours_A": {"Ta": [2.11, 2.12, 2.12, 2.13, 2.13]}, "next_atom_beyond_those_A": 2.7, "Voronoi_volume_A3": 11.1}, "nearest_atom_to_that_site_now_A": 2.09, "Cl_to_that_A": 2.28, "over_the_lowest_form_eV": {"r²SCAN": 0.0}}, {"form": "B", "Cl": {"height_A": 0.38, "neighbours_A": {"Ta": [2.32, 2.41, 2.44, 2.52, 2.55], "N": [2.6, 2.72, 2.79, 2.87, 2.92, 3.0]}, "next_atom_beyond_those_A": 3.39, "Voronoi_volume_A3": 13.8, "from_the_nearest_N_site_A": 0.24, "Bader_charge_e": -0.87}, "emptiest_N_site_before_it_was_emptied": {"height_A": 0.2, "neighbours_A": {"Ta": [2.12, 2.14, 2.14, 2.29, 2.29]}, "next_atom_beyond_those_A": 2.7, "Voronoi_volume_A3": 11.2}, "nearest_atom_to_that_site_now_A": 2.11, "Cl_to_that_A": 2.9, "over_the_lowest_form_eV": {"r²SCAN": 0.02}}, {"form": "C", "Cl": {"height_A": 2.51, "neighbours_A": {"Ta": [2.37, 2.38, 2.38, 2.43, 2.47]}, "next_atom_beyond_those_A": 2.77, "Voronoi_volume_A3": 13.8, "from_the_nearest_N_site_A": 0.32, "Bader_charge_e": -0.89}, "emptiest_N_site_before_it_was_emptied": {"height_A": 0.2, "neighbours_A": {"Ta": [2.12, 2.14, 2.14, 2.29, 2.29]}, "next_atom_beyond_those_A": 2.7, "Voronoi_volume_A3": 11.2}, "nearest_atom_to_that_site_now_A": 2.1, "Cl_to_that_A": 2.73, "over_the_lowest_form_eV": {"r²SCAN": 0.03}}, {"form": "D", "Cl": {"height_A": 0.39, "neighbours_A": {"Ta": [2.32, 2.41, 2.43, 2.52, 2.53], "N": [2.59, 2.75, 2.79, 2.87, 2.9, 3.0, 3.01]}, "next_atom_beyond_those_A": 3.39, "Voronoi_volume_A3": 13.4, "from_the_nearest_N_site_A": 0.25, "Bader_charge_e": -0.85}, "emptiest_N_site_before_it_was_emptied": {"height_A": 1.75, "neighbours_A": {"Ta": [2.04, 2.04, 2.14, 2.14, 2.26]}, "next_atom_beyond_those_A": 2.68, "Voronoi_volume_A3": 10.3}, "nearest_atom_to_that_site_now_A": 1.99, "Cl_to_that_A": 4.97, "over_the_lowest_form_eV": {"r²SCAN": 0.15}}, {"form": "E", "Cl": {"height_A": 0.55, "neighbours_A": {"Ta": [2.38, 2.48, 2.52, 2.57, 2.58], "N": [2.77, 2.79, 2.81, 2.83, 3.0, 3.05]}, "next_atom_beyond_those_A": 3.37, "Voronoi_volume_A3": 14.7, "from_the_nearest_N_site_A": 0.54, "Bader_charge_e": -0.85}, "emptiest_N_site_before_it_was_emptied": {"height_A": 1.61, "neighbours_A": {"Ta": [2.11, 2.12, 2.12, 2.13, 2.13]}, "next_atom_beyond_those_A": 2.7, "Voronoi_volume_A3": 11.1}, "nearest_atom_to_that_site_now_A": 1.8, "Cl_to_that_A": 3.65, "host_atoms_well_off_their_sites": 1, "over_the_lowest_form_eV": {"r²SCAN": 2.22}}, {"form": "F", "Cl": {"height_A": 1.46, "neighbours_A": {"Ta": [2.31, 2.32, 2.41, 2.41, 2.5], "N": [2.64, 2.72]}, "next_atom_beyond_those_A": 2.91, "Voronoi_volume_A3": 14.0, "from_the_nearest_N_site_A": 0.31, "Bader_charge_e": -0.91}, "emptiest_N_site_before_it_was_emptied": {"height_A": 1.61, "neighbours_A": {"Ta": [2.11, 2.12, 2.12, 2.13, 2.13]}, "next_atom_beyond_those_A": 2.7, "Voronoi_volume_A3": 11.1}, "nearest_atom_to_that_site_now_A": 1.86, "Cl_to_that_A": 3.57, "host_atoms_well_off_their_sites": 1, "over_the_lowest_form_eV": {"r²SCAN": 2.56}}, {"form": "G", "Cl": {"height_A": 1.41, "neighbours_A": {"Ta": [2.32, 2.32, 2.44, 2.45, 2.54], "N": [2.68, 2.7, 2.89]}, "next_atom_beyond_those_A": 2.92, "Voronoi_volume_A3": 13.8, "from_the_nearest_N_site_A": 0.37, "Bader_charge_e": -0.86}, "emptiest_N_site_before_it_was_emptied": {"height_A": 0.2, "neighbours_A": {"Ta": [2.12, 2.14, 2.14, 2.29, 2.29]}, "next_atom_beyond_those_A": 2.7, "Voronoi_volume_A3": 11.2}, "nearest_atom_to_that_site_now_A": 2.11, "Cl_to_that_A": 4.86, "host_atoms_well_off_their_sites": 2, "over_the_lowest_form_eV": {"r²SCAN": 2.92}}, {"form": "H", "Cl": {"height_A": 0.15, "neighbours_A": {"Ta": [2.22, 2.37, 2.47, 2.48, 2.52], "N": [2.42]}, "next_atom_beyond_those_A": 2.97, "Voronoi_volume_A3": 14.3, "from_the_nearest_N_site_A": 2.25, "Bader_charge_e": -1.08}, "emptiest_N_site_before_it_was_emptied": {"height_A": 1.75, "neighbours_A": {"Ta": [2.04, 2.04, 2.14, 2.14, 2.26]}, "next_atom_beyond_those_A": 2.68, "Voronoi_volume_A3": 10.3}, "nearest_atom_to_that_site_now_A": 2.01, "Cl_to_that_A": 3.58, "over_the_lowest_form_eV": {"r²SCAN": 3.37}}], "main_hops": [{"hop": 1, "between_forms": ["B", "B"], "atoms_that_move_A": [["Cl", 2.85]], "Cl_at_the_top": {"height_A": 0.69, "neighbours_A": {"Ta": [2.27, 2.42, 2.42, 2.43], "N": [2.35, 2.66, 2.85, 2.86]}, "next_atom_beyond_those_A": 3.24, "Voronoi_volume_A3": 15.1, "Bader_charge_e": -0.9}, "top_over_its_two_ends_eV": {"r²SCAN": [2.39, 2.39]}, "top_over_the_lowest_form_eV": {"r²SCAN": 2.41}}, {"hop": 2, "between_forms": ["A", "E"], "atoms_that_move_A": [["N", 1.88]], "N_at_the_top": {"height_A": 1.8, "neighbours_A": {"Ta": [1.91, 1.97, 1.98, 2.28]}, "next_atom_beyond_those_A": 2.62, "Voronoi_volume_A3": 11.8, "Bader_charge_e": -1.73, "moment_muB": 0.04}, "top_over_its_two_ends_eV": {"r²SCAN": [3.32, 1.1]}, "top_over_the_lowest_form_eV": {"r²SCAN": 3.32}}, {"hop": 3, "between_forms": ["H", "D"], "atoms_that_move_A": [["Cl", 2.5]], "Cl_at_the_top": {"height_A": 0.1, "neighbours_A": {"Ta": [2.23, 2.25, 2.26]}, "next_atom_beyond_those_A": 2.76, "Voronoi_volume_A3": 16.7, "Bader_charge_e": -1.0}, "top_over_its_two_ends_eV": {"r²SCAN": [1.29, 4.51]}, "top_over_the_lowest_form_eV": {"r²SCAN": 4.66}}, {"hop": 4, "between_forms": ["F", "G"], "atoms_that_move_A": [["N", 2.36]], "N_at_the_top": {"height_A": 0.04, "neighbours_A": {"Ta": [1.92, 1.96, 2.06]}, "next_atom_beyond_those_A": 2.9, "Voronoi_volume_A3": 15.4, "Bader_charge_e": -1.66}, "top_over_its_two_ends_eV": {"r²SCAN": [2.58, 2.22]}, "top_over_the_lowest_form_eV": {"r²SCAN": 5.14}}], "lowest_route_along_[1-210]": {"hops_in_a_repeat": 7, "repeat_A": {"[1-210]": 2.94, "[10-1-1]": 0.0}, "highest_hop": 2, "migration_barrier_eV": {"r²SCAN": 3.32, "PBEsol": 3.47, "RPBE": 3.03}}, "lowest_route_along_[10-1-1]": {"hops_in_a_repeat": 14, "repeat_A": {"[1-210]": 0.0, "[10-1-1]": 5.85}, "highest_hop": 4, "migration_barrier_eV": {"r²SCAN": 5.14, "PBEsol": 5.16, "RPBE": 4.66}}}], "result": {"in the perfect crystal": {"migration_barrier_eV": {"r²SCAN": 4.24, "PBEsol": 3.74, "RPBE": 3.64}}, "along [1-210]": {"migration_barrier_eV": {"r²SCAN": 3.32, "PBEsol": 3.47, "RPBE": 3.03}}, "along [10-1-1]": {"migration_barrier_eV": {"r²SCAN": 5.14, "PBEsol": 5.16, "RPBE": 4.66}}, "segregation_energy_eV_negative_if_bound": {"r²SCAN": -4.56, "PBEsol": -4.35, "RPBE": -4.28}, "easiest_top_over_the_lowest_state_in_the_perfect_crystal_eV": {"r²SCAN": -1.24, "PBEsol": -0.89, "RPBE": -1.25}, "easiest_direction_less_the_perfect_crystal_eV": {"r²SCAN": -0.92, "PBEsol": -0.28, "RPBE": -0.61}, "agreement": "The methods agree on the sign. In r²SCAN, PBEsol and RPBE the migration barrier is lower along the boundary. They span 0.64 eV, or 70% of the largest.", "with_the_segregation_energy_counted": {"about": "That difference plus the segregation energy is the change in the activation energy of the flux that this defect carries, while it's dilute and in equilibrium with the perfect crystal. A strongly bound one soon fills its sites, and then gains less. Another defect may carry more.", "easiest_direction_less_the_perfect_crystal_eV": {"r²SCAN": -5.48, "PBEsol": -4.63, "RPBE": -4.88}, "agreement": "The methods agree on the sign. In r²SCAN, PBEsol and RPBE that flux has a lower activation energy along the boundary. They span 0.85 eV, or 16% of the largest."}, "log10_rates": {"about": "The common logarithm of (kT/h) exp(−E/kT), per second, with that migration barrier as E. The prefactor is assumed, and entropies and correlation are left out, so it may be off by a few powers of ten. It's for a defect that is already there.", "at_100_C": {"easiest direction": {"r²SCAN": -31.9, "PBEsol": -34.0, "RPBE": -28.0, "spread": 6.0}, "perfect crystal": {"r²SCAN": -44.4, "PBEsol": -37.6, "RPBE": -36.3, "spread": 8.1}}, "at_400_C": {"easiest direction": {"r²SCAN": -11.7, "PBEsol": -12.8, "RPBE": -9.5, "spread": 3.3}, "perfect crystal": {"r²SCAN": -18.6, "PBEsol": -14.9, "RPBE": -14.1, "spread": 4.5}}}}, "structures": {"of": "Cl in place of N, with one N vacancy, at the boundary, relaxed in r²SCAN", "cell_A": [[5.873, 5.8473, 0.0], [-5.873, 5.8473, 0.0], [0.0, 0.0, 28.5803]], "boundary_at_z_A": 14.29, "symbols": "Ta Ta Ta Ta Ta Ta Ta Ta Ta Ta Ta Ta N N N N N N N N N N N N Ta Ta Ta Ta Ta Ta Ta Ta Ta Ta Ta Ta Ta Ta Ta Ta Ta Ta Ta Ta Ta Ta Ta Ta Ta Ta Ta Ta Ta Ta Ta Ta Ta Ta Ta Ta Ta Ta Ta Ta Ta Ta Ta Ta Ta Ta Ta Ta Ta Ta Ta Ta Ta Ta Ta Ta Ta Ta Ta Ta Ta Ta Ta Ta Ta Ta Ta Ta Ta Ta Ta Ta Ta Ta Ta Ta N N N N N N N N N N N N N N N N N N N N N N N N N N N N N N N N N N N N N N N N N N N N N N N N N N N N N N N N N N N N N N N N N N N N N N N N N N Cl", "lowest_form_A": [[-1.47, 10.4, 0.21], [-2.94, 7.7, 1.79], [-1.47, 7.28, 27.57], [1.47, 4.55, 0.21], [0.0, 1.85, 1.79], [1.47, 1.44, 27.57], [1.47, 10.4, 0.21], [-0.0, 7.7, 1.79], [1.47, 7.28, 27.57], [4.4, 10.4, 0.21], [2.94, 7.7, 1.79], [4.4, 7.28, 27.57], [-2.94, 6.3, 0.2], [-2.94, 9.8, 1.61], [-1.47, 10.99, 26.83], [0.0, 0.46, 0.2], [-0.0, 3.95, 1.61], [1.47, 5.14, 26.83], [-0.0, 6.3, 0.2], [-0.0, 9.8, 1.61], [1.47, 10.99, 26.83], [2.94, 6.3, 0.2], [2.94, 9.8, 1.61], [4.4, 10.99, 26.83], [-1.47, 9.99, 3.14], [-2.94, 6.38, 4.38], [-1.47, 8.6, 5.65], [-2.94, 10.81, 6.9], [-1.47, 7.18, 8.15], [-2.94, 9.4, 9.41], [-1.48, 11.61, 10.66], [-2.94, 8.0, 11.94], [-1.42, 10.28, 13.25], [-1.48, 7.11, 14.5], [-2.94, 9.71, 16.24], [-1.46, 7.52, 17.46], [-2.94, 11.16, 18.7], [-1.46, 8.93, 19.97], [-2.94, 6.72, 21.21], [-1.47, 10.36, 22.46], [-2.94, 8.15, 23.73], [-1.47, 5.94, 24.96], [-2.94, 9.55, 26.25], [1.47, 4.14, 3.14], [0.0, 0.54, 4.38], [1.47, 2.75, 5.65], [0.0, 4.97, 6.9], [1.47, 1.33, 8.15], [0.0, 3.55, 9.41], [1.47, 5.77, 10.66], [0.02, 2.14, 11.93], [1.42, 4.43, 13.25], [1.48, 1.26, 14.5], [0.0, 4.02, 16.09], [1.46, 1.68, 17.46], [0.0, 5.29, 18.7], [1.46, 3.08, 19.97], [0.0, 0.87, 21.21], [1.47, 4.51, 22.46], [0.0, 2.3, 23.73], [1.47, 0.09, 24.96], [0.0, 3.7, 26.25], [1.47, 9.99, 3.14], [0.0, 6.38, 4.38], [1.47, 8.6, 5.65], [-0.0, 10.81, 6.9], [1.47, 7.18, 8.15], [-0.0, 9.4, 9.41], [1.47, 11.61, 10.64], [-0.02, 7.99, 11.93], [1.45, 10.27, 13.26], [1.32, 7.58, 14.41], [-0.0, 9.87, 16.09], [1.46, 7.54, 17.44], [-0.0, 11.14, 18.7], [1.47, 8.93, 19.96], [0.0, 6.72, 21.21], [1.47, 10.36, 22.46], [0.0, 8.15, 23.73], [1.47, 5.94, 24.96], [0.0, 9.55, 26.25], [4.4, 9.99, 3.14], [2.94, 6.38, 4.38], [4.4, 8.6, 5.65], [2.94, 10.81, 6.89], [4.41, 7.18, 8.15], [2.94, 9.4, 9.4], [4.41, 11.61, 10.64], [2.94, 8.0, 11.89], [4.42, 10.27, 13.26], [4.55, 7.58, 14.41], [2.94, 9.82, 16.1], [4.41, 7.54, 17.44], [2.94, 11.14, 18.69], [4.4, 8.93, 19.96], [2.94, 6.72, 21.22], [4.4, 10.36, 22.46], [2.94, 8.15, 23.73], [4.4, 5.94, 24.96], [2.94, 9.55, 26.25], [-1.47, 6.34, 2.82], [-2.94, 8.55, 4.0], [-1.47, 10.78, 5.23], [-2.94, 7.14, 6.48], [-1.47, 9.36, 7.74], [-2.94, 11.58, 8.99], [-1.48, 7.96, 10.24], [-2.94, 10.18, 11.52], [-1.48, 6.57, 12.52], [-2.94, 7.66, 15.93], [-1.45, 11.18, 17.16], [-2.94, 8.97, 18.3], [-1.47, 6.75, 19.55], [-2.94, 10.39, 20.8], [-1.47, 8.17, 22.06], [-2.94, 5.96, 23.3], [-1.47, 9.59, 24.55], [-2.94, 7.38, 25.84], [1.47, 0.49, 2.82], [0.0, 2.7, 4.0], [1.47, 4.93, 5.23], [0.0, 1.3, 6.48], [1.47, 3.52, 7.74], [0.0, 5.73, 8.99], [1.47, 2.11, 10.24], [0.01, 4.32, 11.53], [1.48, 0.72, 12.52], [-0.04, 5.42, 14.5], [0.03, 1.9, 15.93], [1.45, 5.33, 17.16], [-0.01, 3.12, 18.32], [1.47, 0.9, 19.55], [-0.0, 4.54, 20.8], [1.47, 2.33, 22.06], [0.0, 0.11, 23.3], [1.47, 3.74, 24.55], [0.0, 1.53, 25.84], [1.47, 6.34, 2.82], [0.0, 8.55, 4.0], [1.47, 10.78, 5.23], [0.0, 7.14, 6.48], [1.47, 9.36, 7.74], [-0.01, 11.58, 8.99], [1.46, 7.96, 10.24], [-0.01, 10.17, 11.53], [1.49, 6.6, 12.57], [0.03, 11.26, 14.5], [-0.04, 7.75, 15.93], [1.46, 11.17, 17.13], [0.01, 8.97, 18.32], [1.47, 6.75, 19.55], [0.0, 10.38, 20.8], [1.47, 8.17, 22.05], [-0.0, 5.96, 23.3], [1.47, 9.59, 24.55], [0.0, 7.38, 25.84], [4.4, 6.34, 2.82], [2.94, 8.55, 4.0], [4.4, 10.78, 5.23], [2.94, 7.14, 6.49], [4.41, 9.36, 7.74], [2.94, 11.58, 8.99], [4.41, 7.96, 10.24], [2.94, 10.17, 11.51], [4.38, 6.6, 12.57], [2.94, 11.21, 14.49], [4.41, 11.17, 17.13], [2.94, 8.97, 18.28], [4.41, 6.75, 19.55], [2.94, 10.39, 20.8], [4.4, 8.17, 22.05], [2.94, 5.96, 23.3], [4.4, 9.59, 24.55], [2.94, 7.38, 25.84], [-2.94, 11.59, 14.8]], "top_of_the_easiest_route_A": [[-1.47, 10.4, 0.21], [-2.94, 7.7, 1.79], [-1.47, 7.28, 27.57], [1.47, 4.55, 0.21], [0.0, 1.85, 1.79], [1.47, 1.44, 27.57], [1.47, 10.4, 0.21], [0.0, 7.7, 1.79], [1.47, 7.28, 27.57], [4.4, 10.4, 0.21], [2.94, 7.7, 1.79], [4.4, 7.28, 27.57], [-2.94, 6.3, 0.2], [-2.94, 9.8, 1.61], [-1.47, 10.99, 26.83], [0.0, 0.46, 0.2], [0.0, 3.95, 1.61], [1.47, 5.14, 26.83], [0.0, 6.3, 0.2], [0.0, 9.8, 1.61], [1.47, 10.99, 26.83], [2.94, 6.3, 0.2], [2.94, 9.8, 1.61], [4.4, 10.99, 26.83], [-1.47, 9.99, 3.14], [-2.94, 6.39, 4.37], [-1.47, 8.61, 5.64], [-2.94, 10.83, 6.88], [-1.47, 7.2, 8.13], [-2.94, 9.42, 9.39], [-1.47, 11.63, 10.62], [-2.93, 8.04, 11.92], [-1.41, 10.35, 13.25], [-1.47, 7.19, 14.47], [-2.96, 9.71, 16.23], [-1.46, 7.52, 17.45], [-2.97, 11.11, 18.75], [-1.46, 8.9, 19.98], [-2.94, 6.69, 21.22], [-1.47, 10.33, 22.48], [-2.94, 8.13, 23.74], [-1.47, 5.93, 24.96], [-2.94, 9.55, 26.26], [1.47, 4.15, 3.14], [0.0, 0.54, 4.37], [1.47, 2.76, 5.63], [0.0, 4.98, 6.88], [1.47, 1.35, 8.13], [0.01, 3.58, 9.38], [1.48, 5.8, 10.63], [0.02, 2.18, 11.87], [1.42, 4.48, 13.22], [1.53, 1.41, 14.44], [0.08, 4.24, 16.0], [1.45, 1.65, 17.47], [-0.01, 5.25, 18.73], [1.46, 3.05, 19.99], [-0.0, 0.84, 21.25], [1.46, 4.49, 22.48], [-0.0, 2.29, 23.74], [1.47, 0.08, 24.96], [-0.0, 3.7, 26.26], [1.47, 9.99, 3.14], [0.0, 6.39, 4.37], [1.47, 8.61, 5.63], [0.0, 10.83, 6.88], [1.47, 7.2, 8.13], [-0.0, 9.42, 9.39], [1.47, 11.63, 10.62], [-0.01, 8.02, 11.9], [1.44, 10.34, 13.27], [1.36, 7.64, 14.39], [0.0, 9.9, 16.08], [1.44, 7.52, 17.45], [0.01, 11.11, 18.73], [1.47, 8.9, 19.97], [-0.0, 6.7, 21.23], [1.47, 10.33, 22.48], [-0.0, 8.14, 23.74], [1.47, 5.93, 24.96], [0.0, 9.55, 26.26], [4.4, 9.99, 3.14], [2.94, 6.39, 4.37], [4.41, 8.61, 5.63], [2.94, 10.83, 6.88], [4.41, 7.2, 8.13], [2.94, 9.42, 9.38], [4.41, 11.64, 10.62], [2.94, 8.02, 11.85], [4.38, 10.34, 13.2], [4.5, 7.69, 14.3], [2.94, 9.84, 16.04], [4.33, 7.4, 17.58], [2.94, 11.11, 18.7], [4.4, 8.9, 19.99], [2.93, 6.7, 21.25], [4.4, 10.34, 22.48], [2.94, 8.14, 23.74], [4.4, 5.93, 24.96], [2.94, 9.55, 26.26], [-1.47, 6.34, 2.81], [-2.94, 8.56, 3.99], [-1.47, 10.79, 5.22], [-2.94, 7.16, 6.47], [-1.47, 9.38, 7.72], [-2.94, 11.61, 8.97], [-1.47, 7.99, 10.22], [-2.94, 10.21, 11.5], [-1.48, 6.62, 12.5], [-2.94, 7.66, 15.93], [-1.48, 11.16, 17.19], [-2.95, 8.94, 18.31], [-1.47, 6.72, 19.56], [-2.94, 10.36, 20.83], [-1.47, 8.15, 22.07], [-2.94, 5.94, 23.31], [-1.47, 9.58, 24.56], [-2.94, 7.37, 25.84], [1.47, 0.5, 2.81], [0.0, 2.71, 3.99], [1.47, 4.94, 5.22], [0.0, 1.31, 6.47], [1.47, 3.54, 7.72], [0.01, 5.76, 8.97], [1.48, 2.14, 10.21], [0.02, 4.35, 11.49], [1.47, 0.77, 12.5], [-0.02, 5.51, 14.43], [-1.09, 2.65, 16.09], [1.46, 5.32, 17.18], [0.03, 3.07, 18.43], [1.47, 0.86, 19.57], [-0.0, 4.51, 20.82], [1.47, 2.3, 22.08], [-0.0, 0.09, 23.32], [1.47, 3.73, 24.57], [-0.0, 1.53, 25.84], [1.47, 6.34, 2.81], [0.0, 8.56, 3.99], [1.47, 10.79, 5.22], [0.0, 7.16, 6.47], [1.47, 9.38, 7.72], [0.0, 11.6, 8.97], [1.46, 7.99, 10.21], [-0.01, 10.2, 11.52], [1.5, 6.63, 12.54], [0.04, 11.36, 14.53], [-0.02, 7.77, 15.93], [1.47, 11.18, 17.12], [0.01, 8.95, 18.33], [1.46, 6.72, 19.58], [0.0, 10.36, 20.82], [1.46, 8.15, 22.07], [-0.0, 5.94, 23.31], [1.47, 9.58, 24.56], [-0.0, 7.37, 25.84], [4.4, 6.34, 2.81], [2.94, 8.56, 3.99], [4.41, 10.79, 5.22], [2.94, 7.16, 6.47], [4.41, 9.39, 7.72], [2.94, 11.61, 8.97], [4.41, 7.98, 10.2], [2.94, 10.2, 11.48], [4.4, 6.6, 12.51], [2.94, 11.27, 14.48], [4.42, 11.17, 17.14], [2.92, 8.93, 18.33], [4.4, 6.71, 19.63], [2.93, 10.36, 20.81], [4.4, 8.15, 22.08], [2.93, 5.94, 23.32], [4.4, 9.58, 24.56], [2.94, 7.37, 25.84], [-2.92, 11.65, 14.82]]}, "notes_on_the_results": {"doubts": ["For Cl in place of N, with one N vacancy, in the perfect crystal: the final single point at its lowest form is magnetic, which lowers it by 0.13 eV in r²SCAN, and it wasn't relaxed in that state."]}, "run_times": ["search for forms and paths on the learned potential PET-MAD (175 atoms): 6,894 s on 16 vCPUs (Intel Xeon).", "r²SCAN relaxations of forms, paths and saddles in the DFT code, 11 runs (175 atoms): 42 to 213 s each on one H100.", "force constants on the learned potential PET-MAD, from which DFT's optimiser starts, 10 runs (175 atoms): 47 to 358 s each on 8 vCPUs (AMD EPYC, Intel Xeon).", "search for forms and paths on the learned potential PET-MAD, 11 runs (127 to 175 atoms): 3 to 2,306 s each on 8 vCPUs (AMD EPYC, Intel Xeon).", "r²SCAN single point, with a search for lower electronic states, in the DFT code, 17 runs (127 to 175 atoms): 55 to 137 s each on one H100.", "PBEsol stresses of the perfect crystal, for its lattice, in the DFT code (2 atoms): 7 s on 16 vCPUs (AMD EPYC).", "PBEsol single point, with a search for lower electronic states, in the DFT code, 7 runs (127 to 175 atoms): 27 to 63 s each on one H100.", "RPBE stresses of the perfect crystal, for its lattice, in the DFT code (2 atoms): 10 s on 16 vCPUs (AMD EPYC).", "RPBE single point, with a search for lower electronic states, in the DFT code, 7 runs (127 to 175 atoms): 26 to 87 s each on one H100.", "r²SCAN single point, with a search for lower electronic states, in the DFT code, 2 runs (128 to 176 atoms): 491 to 1,677 s each on 16 vCPUs (AMD EPYC, Intel Xeon 6975P-C).", "PBEsol single point, with a search for lower electronic states, in the DFT code, 2 runs (128 to 176 atoms): 308 to 1,180 s each on 16 vCPUs (AMD EPYC, Intel Xeon 6975P-C).", "RPBE single point, with a search for lower electronic states, in the DFT code, 2 runs (128 to 176 atoms): 261 to 1,127 s each on 16 vCPUs (AMD EPYC, Intel Xeon 6975P-C).", "r²SCAN relaxations of forms, paths and saddles in the DFT code, 11 runs (127 atoms): 400 to 5,904 s each on 8 vCPUs (AMD EPYC 9755)."]}